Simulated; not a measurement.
{"material": "Fd-3m LaMg₂(111) on P6₃/mmc BaNiO₃(10-10)", "family": "metals on semiconductors and insulators", "design": {"substrate": "BaNiO3", "film": "LaMg2", "fit": 1}, "method": "One abrupt interface between two stoichiometric slabs in vacuum, at 0 K, with the film strained to the substrate. Each crystal was relaxed beforehand in r²SCAN+rVV10 in VASP. The learned potential PET-MAD ranked its faces and endings, and with D3 chose the arrangement, and but for a ferromagnet set the film's thinning and inner displacements and each slab's far face, which DFT holds as they are. r²SCAN+rVV10 in our DFT code (PAW, 480 eV, dipole correction) relaxed up to 6 Å on each side of the interface, and the same atoms of each slab alone, for up to three pairs of endings. The values are those of the pair with the highest work of separation less what its two cuts cost in the potential. Band edges are those of the unstrained bulk crystals in HSE06, plus any spin–orbit shift from r²SCAN in VASP, lined up by the atoms' potentials in each slab's middle, and followed to the interface along any field there.", "check_against_measurements": {"summary": "The barriers were compared with published measurements on 249 pairs, whatever face was measured and with a pair's two barriers related by its measured gap, and were 0.45 eV off for electrons and 0.53 for holes (root mean square), with the largest misses on wide gaps. Their differences between two substrates under one metal beat predicting none, though for electrons only narrowly without the gaps of over 5 eV, but those between two metals on one substrate didn't: they were 0.44 eV off against 0.38, though 70% of those measured at 0.2 eV or more had the right sign. The works were compared with those of 62 pairs, mostly from liquid drops on ceramics or glass and then raised by 28% (the median by which the solid metals' calculated surface energies exceed their liquids' measured surface tensions), and were 0.76 J/m² too high on average, most of all on nitrides, SiC and diamond, and their differences were worse than predicting none (1.04 against 0.54 J/m²). The dipole is unchecked. Where two metals' barriers were calculated to differ by 0.65 eV or more, the measured difference was typically a third of that, so a ranking of metals is the calculation's, and may not hold in real contacts. The 25 electron barriers that were calculated at 0.6 eV or less, with 1.5 eV or more for holes, were 0.5 eV too low on average. About a fifth of the library was added after this comparison: most of its magnets, ordered alloys and semimetals, every crystal of over 24 atoms, and those with Pr, Nd or a noble gas. Eleven electron barriers with those metals, seven of them Cr's, were then 0.77 eV off, or 0.43 without Cr on BN, which was 2.2 eV too low. Three more were stopped unfinished.", "properties": {"electron barrier": {"bar": "missed, with an error in a change of substrate of 0.63 eV, against a bar of 0.40 and 1.31 for predicting no change", "least_change_taken_as_resolved": "0.65 eV"}, "hole barrier": {"bar": "missed, with an error in a change of substrate of 0.80 eV, against a bar of 0.40 and 1.71 for predicting no change", "least_change_taken_as_resolved": "0.8 eV"}}, "failed": {"a barrier's change between two metals on one substrate": "an error of 0.44 eV, against a bar of 0.40 and 0.38 for predicting no change", "work of separation": "an error in a change of 1.04 J/m², against a bar of 0.45 and 0.54 for predicting no change"}}, "warnings": ["Nothing tests whether the two crystals would react, or whether this interface could be grown. Other faces, endings or oxygen contents can give very different values."], "caution": "Some of these results are doubtful; see the notes after them.", "substrate": {"formula": "BaNiO3", "space_group": "P6_3/mmc", "lattice_lengths_A": [5.616, 5.616, 4.764], "face": "(10-10)", "cells_in_the_ending": 1, "outer_planes_before_relaxing": "BaO, O₂ at 0.9 Å, Ni₂ at 1.6 Å, O₂ at 2.3 Å", "hse06_gap_eV": 3.2, "spin_orbit_coupling_included": true, "bare_ionisation_energy_eV": 5.29, "bare_electron_affinity_eV": 2.1}, "film": {"formula": "LaMg2", "space_group": "Fd-3m", "lattice_lengths_A": [8.759, 8.759, 8.759], "face": "(111)", "cells_in_the_ending": 1, "outer_planes_before_relaxing": "La, Mg at 0.6 Å, La at 1.3 Å", "bare_work_function_eV": 3.15}, "fit": "3 cells of LaMg₂(111) on 4 of BaNiO₃(10-10), with [11-2] along [1-216], in 107.0 Å² and 254 atoms; the film is strained by +4.7% and +2.5% in the plane and −3.2% along its normal", "values": {"electron_barrier_eV": 0.61, "hole_barrier_eV": 2.58, "work_of_separation_J_per_m2": 3.0, "shortest_distance_across_A": 2.02, "interface_dipole_eV": 0.44}, "standard_errors": {}, "definitions": {"electron_barrier_eV": "The substrate's conduction edge less the Fermi level.", "hole_barrier_eV": "The Fermi level less the substrate's valence edge.", "work_of_separation_J_per_m2": "The energy to part the interface into two relaxed slabs, with the film still strained.", "shortest_distance_across_A": "The shortest distance between an atom of the substrate and one of the film.", "interface_dipole_eV": "How far joining raises the film's levels against the substrate's, from where a common vacuum level puts them."}, "search": ["the learned potential PET-MAD, with D3's dispersion, relaxed 32 placings of 2 pairs of endings, and has a work of separation of 2.27 J/m² for this one", "BaNiO₃ ends, before relaxing and in one cell of its face, in BaO, O₂ at 0.9 Å, Ni₂ at 1.6 Å, O₂ at 2.3 Å", "LaMg₂ ends, before relaxing and in one cell of its face, in La, Mg at 0.6 Å, La at 1.3 Å"], "other_endings": [], "bonding": "shortest distance across 2.02 Å (Mg–O, the film's atom first); contacts within 1.17 times their covalent radii and 0.7 Å of both atoms' shortest: Mg–O 0.9 per nm² at 2.02 Å, La–O 15.0 per nm² at 2.16–2.86 Å, Mg–Ba 1.9 per nm² at 3.81–3.92 Å", "structure": {"cell_A": [[9.527, 5.616, 0.0], [-9.527, 5.616, 0.0], [0.0, 0.0, 50.4]], "symbols": "Ba O O O Ni Ni O O O Ba Ba O O O Ni Ni O O O Ba Ba O O O Ni Ni O O O Ba Ba O O O Ni Ni O O O Ba Ba O O O Ni Ni O O O Ba Ba O O O Ni Ni O O O Ba Ba O O O Ni Ni O O O Ba Ba O O O Ni Ni O O O Ba Ba O O O Ni Ni O O O Ba Ba O O O Ni Ni O O O Ba Ba O O O Ni Ni O O O Ba Ba O O O Ni Ni O O O Ba Ba O O O Ni Ni O O O Ba Ba O O O Ni Ni O O O Ba Ba O O O Ni Ni O O O Ba Ba O O O Ni Ni O O O Ba Ba O O O Ni Ni O O O Ba Ba O O O Ni Ni O O O Ba Ba O O O Ni Ni O O O Ba Ba O O O Ni Ni O O O Ba Mg Mg Mg La Mg La Mg Mg Mg La Mg La Mg Mg Mg La Mg La Mg Mg Mg La Mg La Mg Mg Mg La Mg La Mg Mg Mg La Mg La Mg Mg Mg La Mg La Mg Mg Mg La Mg La Mg Mg Mg La Mg La", "substrate_atoms": 200, "positions_from_the_learned_potential_A": [[-1.19, 8.43, 6.55], [8.34, 5.62, 6.54], [5.96, 4.34, 7.27], [-3.57, 6.89, 7.27], [7.14, 5.62, 7.95], [4.77, 5.62, 7.95], [-1.19, 6.87, 8.69], [-1.19, 9.97, 8.68], [5.96, 5.62, 9.42], [-3.58, 8.42, 9.66], [8.34, 5.62, 11.26], [-1.19, 8.42, 11.44], [-3.57, 7.17, 12.16], [5.95, 4.06, 12.16], [-2.38, 8.42, 12.88], [-4.76, 8.42, 12.88], [-1.19, 9.67, 13.6], [-1.19, 7.17, 13.6], [-3.57, 8.42, 14.32], [-3.57, 5.62, 14.5], [-1.19, 8.42, 16.12], [8.34, 5.62, 16.3], [5.95, 4.37, 17.02], [-3.57, 6.86, 17.02], [7.15, 5.62, 17.74], [4.76, 5.62, 17.74], [-1.19, 6.86, 18.46], [-1.19, 9.98, 18.46], [5.95, 5.62, 19.18], [-3.57, 8.42, 19.36], [8.34, 5.62, 20.98], [-1.19, 8.42, 21.16], [-3.57, 7.17, 21.88], [5.95, 4.06, 21.88], [-2.38, 8.42, 22.61], [-4.76, 8.42, 22.61], [-1.19, 9.67, 23.33], [-1.19, 7.17, 23.33], [-3.57, 8.42, 24.05], [-3.57, 5.61, 24.19], [-1.17, 8.43, 25.72], [8.5, 5.61, 26.0], [5.96, 4.4, 26.72], [-3.56, 6.84, 26.79], [-2.35, 5.6, 27.56], [-4.78, 5.6, 27.55], [-1.18, 6.89, 28.28], [-1.32, 9.96, 28.4], [-3.56, 5.62, 29.11], [-3.56, 8.43, 28.69], [3.57, 2.81, 6.55], [3.57, 5.62, 6.54], [1.19, 4.34, 7.27], [1.19, 1.27, 7.27], [2.38, 5.62, 7.95], [0.01, 5.62, 7.95], [-5.95, 6.87, 8.69], [3.58, 4.36, 8.68], [1.2, 5.62, 9.42], [1.19, 2.81, 9.66], [3.57, 5.62, 11.26], [3.57, 2.81, 11.44], [1.19, 1.56, 12.16], [1.19, 4.06, 12.16], [2.38, 2.81, 12.88], [-0.0, 2.81, 12.88], [3.57, 4.06, 13.6], [-5.95, 7.17, 13.6], [1.19, 2.81, 14.32], [-8.34, 5.62, 14.5], [3.57, 2.81, 16.12], [3.57, 5.62, 16.3], [1.19, 4.37, 17.02], [1.19, 1.25, 17.02], [2.38, 5.62, 17.74], [-0.0, 5.62, 17.74], [-5.95, 6.86, 18.46], [3.57, 4.37, 18.46], [1.19, 5.62, 19.18], [1.19, 2.81, 19.36], [3.57, 5.62, 20.98], [3.57, 2.81, 21.16], [1.19, 1.56, 21.88], [1.19, 4.06, 21.88], [2.38, 2.81, 22.61], [-0.0, 2.81, 22.61], [3.57, 4.06, 23.33], [-5.95, 7.17, 23.33], [1.19, 2.81, 24.05], [-8.36, 5.61, 24.22], [3.56, 2.82, 25.73], [3.43, 5.61, 25.99], [1.2, 4.35, 26.86], [1.2, 1.23, 26.86], [-7.14, 5.6, 27.63], [9.5, 5.61, 27.54], [-5.94, 6.89, 28.3], [3.7, 4.35, 28.39], [-8.51, 5.6, 29.24], [1.29, 2.78, 28.85], [3.57, 8.43, 6.55], [-5.95, 5.62, 6.54], [1.19, 9.96, 7.27], [1.19, 6.89, 7.27], [-7.15, 5.62, 7.95], [-9.52, 5.62, 7.95], [3.58, 6.87, 8.69], [-5.95, 4.36, 8.68], [-8.33, 5.62, 9.42], [1.19, 8.42, 9.66], [-5.95, 5.62, 11.26], [3.57, 8.42, 11.44], [1.19, 7.17, 12.16], [1.19, 9.67, 12.16], [2.38, 8.42, 12.88], [0.0, 8.42, 12.88], [-5.95, 4.06, 13.6], [3.57, 7.17, 13.6], [1.19, 8.42, 14.32], [1.19, 5.62, 14.5], [3.57, 8.42, 16.12], [-5.95, 5.62, 16.3], [1.19, 9.98, 17.02], [1.19, 6.86, 17.02], [-7.15, 5.62, 17.74], [-0.0, 11.23, 17.74], [3.57, 6.86, 18.46], [-5.95, 4.37, 18.46], [-8.34, 5.62, 19.18], [1.19, 8.42, 19.36], [-5.95, 5.62, 20.98], [3.57, 8.42, 21.16], [1.19, 7.17, 21.88], [1.19, 9.67, 21.88], [2.38, 8.42, 22.61], [-0.0, 8.42, 22.61], [-5.95, 4.06, 23.33], [3.57, 7.17, 23.33], [1.19, 8.42, 24.05], [1.22, 5.61, 24.21], [3.56, 8.41, 25.76], [-5.97, 5.6, 26.14], [1.19, 9.97, 26.87], [1.2, 6.85, 26.84], [2.42, 5.61, 27.51], [0.01, 5.6, 27.61], [3.69, 6.9, 28.38], [-5.95, 4.34, 28.31], [1.35, 5.61, 29.2], [1.08, 8.39, 28.84], [-1.19, 2.81, 6.55], [-1.19, 5.62, 6.54], [-3.57, 4.34, 7.27], [5.96, 6.89, 7.27], [-2.39, 5.62, 7.95], [-4.75, 5.62, 7.95], [-1.19, 1.26, 8.69], [-1.19, 4.36, 8.68], [-3.57, 5.62, 9.42], [-3.58, 2.81, 9.66], [-1.19, 5.62, 11.26], [-1.19, 2.81, 11.44], [5.95, 7.17, 12.16], [-3.57, 4.06, 12.16], [-2.38, 2.81, 12.88], [4.76, 8.42, 12.88], [-1.19, 4.06, 13.6], [-1.19, 1.56, 13.6], [-3.57, 2.81, 14.32], [5.95, 5.62, 14.5], [-1.19, 2.81, 16.12], [-1.19, 5.62, 16.3], [-3.57, 4.37, 17.02], [5.95, 6.86, 17.02], [-2.38, 5.62, 17.74], [-4.76, 5.62, 17.74], [-1.19, 1.25, 18.46], [-1.19, 4.37, 18.46], [-3.57, 5.62, 19.18], [-3.57, 2.81, 19.36], [-1.19, 5.62, 20.98], [-1.19, 2.81, 21.16], [5.95, 7.17, 21.88], [-3.57, 4.06, 21.88], [-2.38, 2.81, 22.61], [4.76, 8.42, 22.61], [-1.19, 4.06, 23.33], [-1.19, 1.56, 23.33], [-3.57, 2.81, 24.05], [5.95, 5.62, 24.17], [-1.17, 2.79, 25.76], [-1.15, 5.6, 26.14], [-3.56, 4.36, 26.82], [5.96, 6.88, 26.76], [7.12, 5.63, 27.46], [4.8, 5.63, 27.46], [-1.3, 1.29, 28.39], [-1.17, 4.33, 28.29], [5.93, 5.8, 31.03], [-3.57, 2.83, 28.82], [-2.09, 8.47, 43.86], [1.09, 8.47, 43.86], [5.85, 5.68, 43.85], [9.03, 5.67, 42.17], [-0.49, 7.55, 41.49], [5.85, 3.82, 40.95], [1.1, 6.61, 39.08], [-2.08, 6.61, 39.08], [-0.49, 9.42, 39.08], [5.86, 3.8, 37.32], [9.04, 5.68, 36.63], [-0.45, 7.54, 35.87], [4.22, 4.7, 34.32], [7.51, 4.7, 34.34], [-3.67, 7.61, 34.3], [-0.47, 7.54, 32.71], [5.89, 3.9, 31.97], [8.53, 5.65, 30.33], [1.09, 2.86, 43.86], [4.27, 2.86, 43.86], [-0.5, 5.68, 43.85], [2.68, 5.67, 42.17], [2.68, 1.94, 41.49], [-0.5, 3.82, 40.95], [-5.25, 6.61, 39.08], [1.1, 1.0, 39.08], [2.68, 3.81, 39.08], [-0.49, 3.8, 37.32], [2.68, 5.68, 36.63], [2.65, 1.93, 35.87], [-2.07, 4.76, 34.24], [1.09, 4.73, 34.12], [-0.51, 1.93, 34.18], [2.64, 1.94, 32.75], [-0.73, 3.87, 31.72], [3.33, 5.66, 30.31], [4.26, 8.47, 43.86], [-2.08, 2.86, 43.86], [-6.85, 5.68, 43.85], [-3.67, 5.67, 42.17], [5.86, 7.55, 41.49], [2.68, 9.44, 40.95], [7.45, 6.61, 39.08], [4.27, 6.61, 39.08], [-3.67, 3.81, 39.08], [2.69, 9.41, 37.32], [-3.67, 5.68, 36.63], [5.86, 7.56, 35.96], [1.08, 10.34, 34.15], [-5.29, 4.74, 34.28], [2.7, 7.52, 34.19], [5.88, 7.4, 32.65], [2.85, 9.45, 31.79], [-3.8, 5.82, 31.22]], "relaxed_positions_A": [[-1.19, 8.43, 6.55], [8.34, 5.62, 6.54], [5.96, 4.34, 7.27], [-3.57, 6.89, 7.27], [7.14, 5.62, 7.95], [4.77, 5.62, 7.95], [-1.19, 6.87, 8.69], [-1.19, 9.97, 8.68], [5.96, 5.62, 9.42], [-3.58, 8.42, 9.66], [8.34, 5.62, 11.26], [-1.19, 8.42, 11.44], [-3.57, 7.17, 12.16], [5.95, 4.06, 12.16], [-2.38, 8.42, 12.88], [-4.76, 8.42, 12.88], [-1.19, 9.67, 13.6], [-1.19, 7.17, 13.6], [-3.57, 8.42, 14.32], [-3.57, 5.62, 14.5], [-1.19, 8.42, 16.12], [8.34, 5.62, 16.3], [5.95, 4.37, 17.02], [-3.57, 6.86, 17.02], [7.15, 5.62, 17.74], [4.76, 5.62, 17.74], [-1.19, 6.86, 18.46], [-1.19, 9.98, 18.46], [5.95, 5.62, 19.18], [-3.57, 8.42, 19.36], [8.34, 5.62, 20.98], [-1.19, 8.42, 21.16], [-3.57, 7.17, 21.88], [5.95, 4.06, 21.88], [-2.38, 8.42, 22.61], [-4.76, 8.42, 22.61], [-1.19, 9.67, 23.33], [-1.19, 7.17, 23.33], [-3.57, 8.42, 24.05], [-3.56, 5.64, 24.21], [-1.08, 8.46, 25.79], [8.51, 5.66, 26.06], [6.03, 4.54, 26.82], [-3.5, 6.95, 26.69], [-2.35, 5.73, 27.46], [-4.66, 5.71, 27.39], [-1.36, 7.07, 28.49], [-1.23, 10.02, 28.42], [-3.48, 5.4, 30.41], [-3.56, 8.52, 28.73], [3.57, 2.81, 6.55], [3.57, 5.62, 6.54], [1.19, 4.34, 7.27], [1.19, 1.27, 7.27], [2.38, 5.62, 7.95], [0.01, 5.62, 7.95], [-5.95, 6.87, 8.69], [3.58, 4.36, 8.68], [1.2, 5.62, 9.42], [1.19, 2.81, 9.66], [3.57, 5.62, 11.26], [3.57, 2.81, 11.44], [1.19, 1.56, 12.16], [1.19, 4.06, 12.16], [2.38, 2.81, 12.88], [0.0, 2.81, 12.88], [3.57, 4.06, 13.6], [-5.95, 7.17, 13.6], [1.19, 2.81, 14.32], [-8.34, 5.62, 14.5], [3.57, 2.81, 16.12], [3.57, 5.62, 16.3], [1.19, 4.37, 17.02], [1.19, 1.25, 17.02], [2.38, 5.62, 17.74], [0.0, 5.62, 17.74], [-5.95, 6.86, 18.46], [3.57, 4.37, 18.46], [1.19, 5.62, 19.18], [1.19, 2.81, 19.36], [3.57, 5.62, 20.98], [3.57, 2.81, 21.16], [1.19, 1.56, 21.88], [1.19, 4.06, 21.88], [2.38, 2.81, 22.61], [0.0, 2.81, 22.61], [3.57, 4.06, 23.33], [-5.95, 7.17, 23.33], [1.19, 2.81, 24.05], [-8.31, 5.6, 24.26], [3.53, 2.84, 25.78], [3.53, 5.66, 26.0], [1.2, 4.08, 26.73], [1.23, 1.15, 26.8], [-7.08, 5.55, 27.44], [9.61, 5.54, 27.49], [-5.78, 6.98, 28.31], [3.73, 4.4, 28.36], [-8.3, 5.54, 29.14], [1.19, 2.75, 28.8], [3.57, 8.43, 6.55], [-5.95, 5.62, 6.54], [1.19, 9.96, 7.27], [1.19, 6.89, 7.27], [-7.15, 5.62, 7.95], [-9.52, 5.62, 7.95], [3.58, 6.87, 8.69], [-5.95, 4.36, 8.68], [-8.33, 5.62, 9.42], [1.19, 8.42, 9.66], [-5.95, 5.62, 11.26], [3.57, 8.42, 11.44], [1.19, 7.17, 12.16], [1.19, 9.67, 12.16], [2.38, 8.42, 12.88], [0.0, 8.42, 12.88], [-5.95, 4.06, 13.6], [3.57, 7.17, 13.6], [1.19, 8.42, 14.32], [1.19, 5.62, 14.5], [3.57, 8.42, 16.12], [-5.95, 5.62, 16.3], [1.19, 9.98, 17.02], [1.19, 6.86, 17.02], [-7.15, 5.62, 17.74], [0.0, 11.23, 17.74], [3.57, 6.86, 18.46], [-5.95, 4.37, 18.46], [-8.34, 5.62, 19.18], [1.19, 8.42, 19.36], [-5.95, 5.62, 20.98], [3.57, 8.42, 21.16], [1.19, 7.17, 21.88], [1.19, 9.67, 21.88], [2.38, 8.42, 22.61], [0.0, 8.42, 22.61], [-5.95, 4.06, 23.33], [3.57, 7.17, 23.33], [1.19, 8.42, 24.05], [1.23, 5.61, 24.26], [3.65, 8.43, 25.79], [-6.05, 5.65, 25.94], [1.43, 9.7, 26.72], [1.27, 6.77, 26.79], [2.43, 5.52, 27.43], [0.08, 5.55, 27.49], [3.88, 7.01, 28.68], [-5.74, 4.42, 28.31], [1.22, 5.56, 29.13], [1.32, 8.39, 28.77], [-1.19, 2.81, 6.55], [-1.19, 5.62, 6.54], [-3.57, 4.34, 7.27], [5.96, 6.89, 7.27], [-2.39, 5.62, 7.95], [-4.75, 5.62, 7.95], [-1.19, 1.26, 8.69], [-1.19, 4.36, 8.68], [-3.57, 5.62, 9.42], [-3.58, 2.81, 9.66], [-1.19, 5.62, 11.26], [-1.19, 2.81, 11.44], [5.95, 7.17, 12.16], [-3.57, 4.06, 12.16], [-2.38, 2.81, 12.88], [4.76, 8.42, 12.88], [-1.19, 4.06, 13.6], [-1.19, 1.56, 13.6], [-3.57, 2.81, 14.32], [5.95, 5.62, 14.5], [-1.19, 2.81, 16.12], [-1.19, 5.62, 16.3], [-3.57, 4.37, 17.02], [5.95, 6.86, 17.02], [-2.38, 5.62, 17.74], [-4.76, 5.62, 17.74], [-1.19, 1.25, 18.46], [-1.19, 4.37, 18.46], [-3.57, 5.62, 19.18], [-3.57, 2.81, 19.36], [-1.19, 5.62, 20.98], [-1.19, 2.81, 21.16], [5.95, 7.17, 21.88], [-3.57, 4.06, 21.88], [-2.38, 2.81, 22.61], [4.76, 8.42, 22.61], [-1.19, 4.06, 23.33], [-1.19, 1.56, 23.33], [-3.57, 2.81, 24.05], [5.98, 5.62, 24.28], [-1.15, 2.84, 25.8], [-0.97, 5.67, 26.02], [-3.48, 4.47, 26.74], [6.03, 6.98, 26.89], [7.18, 5.75, 27.63], [4.86, 5.75, 27.59], [-1.46, 1.4, 28.84], [-1.27, 4.44, 28.38], [5.67, 5.57, 31.29], [-3.52, 2.96, 28.95], [-2.19, 8.16, 44.29], [0.99, 8.15, 44.29], [5.76, 5.36, 44.28], [8.93, 5.35, 42.6], [-0.59, 7.23, 41.92], [5.75, 3.51, 41.38], [1.0, 6.3, 39.52], [-2.18, 6.3, 39.51], [-0.59, 9.11, 39.51], [5.77, 3.48, 37.76], [8.94, 5.37, 37.06], [-0.58, 7.27, 36.41], [4.18, 4.47, 34.76], [7.35, 4.42, 34.66], [-3.72, 7.29, 34.57], [-1.29, 5.75, 30.31], [5.59, 3.78, 32.23], [8.71, 5.59, 30.34], [0.99, 2.54, 44.29], [4.17, 2.54, 44.29], [-0.6, 5.36, 44.28], [2.58, 5.35, 42.6], [2.58, 1.62, 41.92], [-0.6, 3.51, 41.38], [-5.35, 6.3, 39.52], [1.0, 0.68, 39.51], [2.59, 3.49, 39.51], [-0.58, 3.48, 37.76], [2.59, 5.37, 37.06], [2.6, 1.68, 36.42], [-2.16, 4.44, 34.58], [0.97, 4.51, 34.59], [-0.63, 1.57, 34.77], [2.55, 1.76, 33.26], [-0.44, 3.05, 32.35], [3.32, 5.6, 30.29], [4.16, 8.16, 44.29], [-2.18, 2.54, 44.29], [-6.95, 5.36, 44.28], [-3.77, 5.35, 42.6], [5.76, 7.23, 41.92], [2.58, 9.12, 41.38], [7.35, 6.3, 39.52], [4.18, 6.3, 39.51], [-3.76, 3.49, 39.51], [2.59, 9.1, 37.76], [-3.76, 5.37, 37.06], [5.77, 7.26, 36.44], [1.0, 10.14, 34.61], [-5.35, 4.52, 34.56], [2.63, 7.2, 34.7], [5.79, 7.12, 32.84], [2.5, 8.9, 32.36], [-5.66, 5.71, 30.24]], "largest_force_eV_per_A": 0.053}, "notes_on_the_results": {"known_limit": "The crystals have begun to react or mix, which the values include, where atoms have lost at least half of their shortest bonds to their own crystal and are bonded to the other: 3 O of BaNiO₃ (from Ni to La), 1 O of BaNiO₃ (from Ni to Mg) and 1 La of LaMg₂ (from Mg to O). Against measurements of liquid metals on crystals with a gap, this method's works of separation did worse than predicting no change. They are those of ideal, clean faces, and can be many times the measured ones, above all on diamond, SiC and nitrides.", "warnings": ["The interface has rearranged, moving an atom of O in BaNiO₃ by 2.4 Å and an atom of La in LaMg₂ by 3.0 Å. The work includes that, and another search could end elsewhere."]}, "run_times": ["structure search with the learned potential PET-MAD and D3 (254 atoms): 866 s on 16 vCPUs (AMD EPYC).", "r²SCAN+rVV10 potentials and edges of a bulk crystal in our DFT code (10 atoms): 5 s on 16 vCPUs (AMD EPYC).", "HSE06 band edges of a bulk crystal in our DFT code (10 atoms): 9 s on 16 vCPUs (AMD EPYC).", "r²SCAN+rVV10 relaxation of a slab in our DFT code, 4 runs (54 to 254 atoms): 28 to 3,661 s each on 16 vCPUs (AMD EPYC).", "r²SCAN+rVV10 single point of a slab in our DFT code, 2 runs (200 to 254 atoms): 217 to 601 s each on 60 vCPUs (AMD EPYC).", "r²SCAN+rVV10 single point of a slab in our DFT code (54 atoms): 60 s on 16 vCPUs (AMD EPYC)."]}